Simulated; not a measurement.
{"step": "CH2NH* → CH2* + NH*", "face": "C49-TiSi₂(021)", "method": "r²SCAN+rVV10 single points in two plane-wave PAW programs, our DFT code and VASP 6.6.1 (at 600 eV, mostly on its GW or hard potentials, with real-space projectors and from a rough start in RPBE), on a saddle and the minima on its two sides, as rev-vdW-DF2 made them from a learned potential's path. They share the slab of 90 atoms, the k-mesh and the smearing. Both values are without spin, so that they can be compared. rev-vdW-DF2 found no moment at the saddle, though r²SCAN may have a lower, magnetic state. The minima needn't be the lowest states of the reactants and products, and a star marks what is adsorbed. This tests the programs, and says nothing of the functional's own error.", "bonded": {"before": "C to 1 Si and 1 Ti; N to 1 Si and 1 Ti", "top": "C to 1 Si and 1 Ti; N to 1 Si and 2 Ti", "after": "C to 1 Si and 1 Ti; N to 1 Si and 2 Ti"}, "top_above_the_minimum_before_it_eV": {"our DFT code": 0.265, "VASP": 0.267, "difference": "0.002 eV, 0.8% of their mean size"}, "top_above_the_minimum_after_it_eV": {"our DFT code": 1.394, "VASP": 1.391, "difference": "0.003 eV, 0.2% of their mean size"}, "run_times": ["r²SCAN+rVV10 single point on a slab in our DFT code, with a search for lower electronic states, 3 runs (95 atoms): 126 to 165 s each on 16 vCPUs (AMD EPYC)."]}